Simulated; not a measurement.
{"material": "P-1 HfZrO₄(101) [baddeleyite (-101)] on F-43m ZnTe(110)", "family": "junctions of semiconductors and insulators", "design": {"substrate": "ZnTe", "film": "HfZrO4", "fit": 1}, "method": "One abrupt interface between two stoichiometric slabs in vacuum, at 0 K, with the film strained to the substrate. Indices are on the axes of each space group's standard setting. Each crystal was relaxed beforehand in r²SCAN+rVV10 in VASP. The learned potential PET-MAD ranked its faces and endings, and with D3 chose the arrangement, and but for magnetic metals and some other magnets set the film's thinning and inner displacements and each slab's far face, which DFT holds as they are. r²SCAN+rVV10 in our DFT code (PAW, 480 eV, dipole correction) relaxed up to 6 Å on each side of the interface, and the same atoms of each slab alone, for up to three pairs of endings. The values are those of the pair with the highest work of separation less the cost of its two cuts, which is the potential's less what the bare slabs gain in DFT. Band edges are those of the unstrained bulk crystals in HSE06, plus any spin–orbit shift from r²SCAN in VASP, lined up by the atoms' potentials in each slab's middle, and followed to the interface along any field there.", "check_against_measurements": {"summary": "The valence offsets were compared with published measurements on 103 pairs, whatever face was measured, and the conduction offsets on 40, many of them derived from measured gaps. They were 0.91 and 0.93 eV off (root mean square). Half of the valence offsets were within 0.38 eV, but 19 missed by over 1 eV, and the worst by 3.9 eV. Sorted afterwards, those with a face that is said to be made neutral by a partly filled plane, or with a warning of a field, did no better than predicting no change, and those with a gap of over 6 eV were about 1.2 eV off. The work and the dipole are unchecked. About a fifth of the library was added after this comparison: most of its magnets, ordered alloys and semimetals, every crystal of over 24 atoms, and those with Pr, Nd or a noble gas.", "properties": {"valence offset": {"bar": "missed, with a mean error in a change of 0.92 eV, against a bar of 0.35 and 1.76 for predicting no change", "least_change_taken_as_resolved": "0.95 eV"}, "conduction offset": {"bar": "missed, with a mean error in a change of 0.70 eV, against a bar of 0.35 and 1.42 for predicting no change", "least_change_taken_as_resolved": "0.95 eV"}}}, "warnings": ["HfZrO₄ is a small ordered cell, which stands for a crystal whose mixed atoms are usually disordered. Its gap and band edges may differ from a random one's by a few tenths of an eV.", "Nothing tests whether the two crystals would react, or whether this interface could be grown. Other faces, endings or oxygen contents can give very different values."], "caution": "Some of these results are doubtful; see the notes after them.", "substrate": {"formula": "ZnTe", "space_group": "F-43m", "lattice_lengths_A": [6.085, 6.085, 6.085], "face": "(110)", "cells_in_the_ending": 1, "outer_planes_before_relaxing": "ZnTe, ZnTe at 2.2 Å", "hse06_gap_eV": 2.03, "r2scan_rvv10_gap_without_spin_orbit_coupling_eV": 1.83, "spin_orbit_coupling_included": true, "bare_ionisation_energy_eV": 5.37, "bare_electron_affinity_eV": 3.34}, "film": {"formula": "HfZrO4", "space_group": "P-1", "lattice_lengths_A": [5.118, 5.194, 5.295], "face": "(101)", "cells_in_the_ending": 1, "outer_planes_before_relaxing": "O, HfO at 0.7 Å, HfO at 1.1 Å, O₂ at 1.9 Å", "note": "The lattice lengths are the unstrained crystal's, and the bare levels the strained film's.", "hse06_gap_eV": 5.37, "r2scan_rvv10_gap_without_spin_orbit_coupling_eV": 4.29, "spin_orbit_coupling_included": true, "bare_ionisation_energy_eV": 7.32, "bare_electron_affinity_eV": 1.95}, "fit": "3 cells of HfZrO₄(101) on 4 of ZnTe(110), with [1-1-1] along [1-10], in 104.7 Å² and 252 atoms; the film is strained by +4.3% and −4.3% in the plane and +0.5% along its normal", "values": {"valence_offset_eV": -2.6, "conduction_offset_eV": 0.74, "work_of_separation_J_per_m2": 0.71, "shortest_distance_across_A": 1.86, "interface_dipole_eV": -0.65, "alignment": "straddling (type I), with the lower conduction edge in ZnTe and the higher valence edge in ZnTe"}, "standard_errors": {"work_of_separation_J_per_m2": 0.01, "valence_offset_eV": 0.02, "conduction_offset_eV": 0.02, "interface_dipole_eV": 0.07}, "definitions": {"valence_offset_eV": "The film's valence edge less the substrate's.", "conduction_offset_eV": "The film's conduction edge less the substrate's.", "work_of_separation_J_per_m2": "The energy to part the interface into two relaxed slabs, with the film still strained.", "shortest_distance_across_A": "The shortest distance between an atom of the substrate and one of the film.", "interface_dipole_eV": "How far joining raises the film's levels against the substrate's, from where a common vacuum level puts them.", "standard_errors": "Rough allowances for tied endings, a field in a slab, charge in r²SCAN's bands or a semimetal's gap on the k-mesh. They aren't statistical, and leave out the method's own error."}, "search": ["the learned potential PET-MAD, with D3's dispersion, relaxed 32 placings of 2 pairs of endings, and has a work of separation of 0.74 J/m² for this one", "ZnTe ends, before relaxing and in one cell of its face, in ZnTe, ZnTe at 2.2 Å", "HfZrO₄ ends, before relaxing and in one cell of its face, in O, HfO at 0.7 Å, HfO at 1.1 Å, O₂ at 1.9 Å", "HfZrO₄'s indices are on its ordered cell's axes, and its (101) is the (-101) face of its parent baddeleyite"], "other_endings": ["in the same DFT with HfZrO₄ ending in O, ZrO at 0.7 Å, ZrO at 1.1 Å, O₂ at 1.9 Å, which ranks 0.03 J/m² behind: valence offset −2.64 eV, conduction offset +0.69 eV, dipole −0.79 eV and work of separation 0.68 J/m² (its joined cell's furthest atom, of O, moved 2.35 Å; less sure, for a rearranged joined cell)", "another pair of endings ties with the first, in this ranking or in the potential's alone, so its values could have come first"], "bonding": "shortest distance across 1.86 Å (O–Zn, the film's atom first); contacts within 1.17 times their covalent radii and 0.7 Å of both atoms' shortest: O–Zn 1.9 per nm² at 1.86–1.93 Å, Hf–Te 2.9 per nm² at 2.93–3.22 Å", "structure": {"cell_A": [[8.606, 0.0, 0.0], [0.0, 12.171, 0.0], [0.0, 0.0, 53.76]], "symbols": "Zn Te Zn Te Zn Te Zn Te Zn Te Zn Te Zn Te Zn Te Zn Te Zn Te Zn Te Zn Te Zn Te Zn Te Zn Te Zn Te Zn Te Zn Te Zn Te Zn Te Zn Te Zn Te Zn Te Zn Te Zn Te Zn Te Zn Te Zn Te Zn Te Zn Te Zn Te Zn Te Zn Te Zn Te Zn Te Zn Te O Zr O O Zr O O Hf O O Hf O O Zr O O Zr O O Hf O O Hf O O Zr O O Zr O O Hf O O Hf O O Zr O O Zr O O Hf O O Hf O O Zr O O Zr O O Hf O O Hf O O Zr O O Zr O O Hf O O Hf O O Zr O O Zr O O Hf O O Hf O O Zr O O Zr O O Hf O O Hf O O Zr O O Zr O O Hf O O Hf O O Zr O O Zr O O Hf O O Hf O O Zr O O Zr O O Hf O O Hf O O Zr O O Zr O O Hf O O Hf O O Zr O O Zr O O Hf O O Hf O O Zr O O Zr O O Hf O O Hf O O Zr O O Zr O O Hf O O Hf O", "substrate_atoms": 72, "positions_from_the_learned_potential_A": [[8.6, 11.7, 8.06], [2.15, 4.4, 7.34], [2.15, 3.06, 9.6], [8.6, 1.53, 9.7], [0.0, 6.07, 11.85], [2.15, 4.55, 11.81], [2.15, 3.04, 13.97], [0.0, 1.52, 13.97], [0.0, 0.0, 16.12], [2.15, 4.56, 16.12], [2.15, 3.04, 18.27], [0.0, 1.52, 18.27], [0.03, 0.06, 20.46], [2.17, 4.52, 20.44], [2.22, 3.06, 22.7], [0.0, 1.6, 22.63], [0.09, 11.74, 24.24], [2.41, 4.88, 24.58], [8.6, 5.62, 8.06], [2.15, 10.49, 7.34], [2.15, 9.14, 9.6], [8.6, 7.61, 9.7], [0.0, 12.16, 11.85], [2.15, 10.63, 11.81], [2.15, 9.13, 13.97], [0.0, 7.61, 13.97], [0.0, 6.09, 16.12], [2.15, 10.65, 16.12], [2.15, 9.13, 18.27], [0.0, 7.61, 18.27], [0.04, 6.07, 20.41], [2.12, 10.62, 20.46], [2.07, 9.04, 22.62], [8.55, 7.54, 22.57], [8.55, 5.44, 24.29], [2.25, 10.46, 24.82], [4.3, 11.7, 8.06], [6.45, 4.4, 7.34], [6.45, 3.06, 9.6], [4.3, 1.53, 9.7], [4.3, 6.07, 11.85], [6.45, 4.55, 11.81], [6.45, 3.04, 13.97], [4.3, 1.52, 13.97], [4.3, 0.0, 16.12], [6.45, 4.56, 16.12], [6.45, 3.04, 18.27], [4.3, 1.52, 18.27], [4.28, 12.13, 20.38], [6.48, 4.55, 20.41], [6.35, 3.07, 22.6], [4.3, 1.45, 22.5], [4.39, 11.96, 24.49], [6.26, 4.47, 24.78], [4.3, 5.62, 8.06], [6.45, 10.49, 7.34], [6.45, 9.14, 9.6], [4.3, 7.61, 9.7], [4.3, 12.16, 11.85], [6.45, 10.63, 11.81], [6.45, 9.13, 13.97], [4.3, 7.61, 13.97], [4.3, 6.09, 16.12], [6.45, 10.65, 16.12], [6.45, 9.13, 18.27], [4.3, 7.61, 18.27], [4.32, 6.04, 20.41], [6.49, 10.71, 20.38], [6.5, 9.19, 22.51], [4.33, 7.73, 22.44], [5.18, 6.8, 24.65], [6.6, 10.43, 24.82], [3.78, 3.34, 46.42], [8.34, 5.93, 45.55], [5.93, 5.59, 45.54], [4.87, 7.98, 45.42], [2.53, 7.71, 45.25], [1.6, 5.65, 44.85], [7.66, 7.05, 44.14], [5.48, 6.69, 43.89], [4.37, 4.47, 43.65], [3.43, 6.82, 43.42], [2.33, 4.83, 43.19], [6.0, 8.44, 42.82], [6.32, 5.62, 42.29], [5.24, 3.87, 41.75], [2.9, 3.5, 41.56], [1.9, 5.87, 41.43], [5.27, 9.56, 41.29], [4.15, 7.81, 40.71], [4.53, 5.03, 40.27], [2.48, 4.54, 39.77], [7.09, 6.52, 39.59], [6.16, 8.84, 39.43], [5.03, 6.76, 39.25], [2.99, 6.27, 38.75], [3.36, 3.49, 38.3], [7.96, 5.81, 37.76], [5.62, 5.45, 37.59], [4.64, 7.81, 37.44], [2.3, 7.45, 37.27], [1.16, 5.71, 36.72], [7.27, 6.99, 36.28], [5.23, 6.5, 35.78], [4.1, 4.42, 35.6], [3.17, 6.74, 35.44], [2.04, 4.66, 35.26], [5.73, 8.22, 34.76], [6.11, 5.45, 34.31], [4.96, 3.71, 33.77], [2.63, 3.35, 33.6], [1.64, 5.71, 33.45], [5.05, 9.41, 33.28], [3.9, 7.66, 32.73], [4.28, 4.89, 32.29], [2.23, 4.41, 31.8], [6.85, 6.41, 31.62], [5.9, 8.75, 31.42], [4.79, 6.62, 31.28], [2.77, 6.12, 30.74], [2.93, 3.38, 30.22], [7.71, 5.67, 29.79], [5.49, 5.29, 29.66], [4.52, 7.64, 29.44], [2.04, 7.19, 29.16], [6.53, 9.58, 28.66], [7.05, 6.81, 28.24], [4.89, 6.33, 27.84], [3.83, 4.48, 27.77], [3.06, 6.94, 27.45], [1.76, 4.18, 27.36], [5.71, 7.55, 26.33], [6.65, 11.45, 46.42], [2.6, 1.87, 45.55], [0.19, 1.53, 45.54], [7.74, 3.92, 45.42], [5.4, 3.65, 45.25], [4.47, 1.6, 44.85], [1.92, 2.99, 44.14], [8.35, 2.64, 43.89], [7.24, 0.41, 43.65], [6.29, 2.77, 43.42], [5.2, 0.77, 43.19], [0.26, 4.38, 42.82], [0.58, 1.57, 42.29], [8.11, 11.98, 41.75], [5.77, 11.61, 41.56], [4.77, 1.81, 41.43], [8.14, 5.5, 41.29], [7.02, 3.75, 40.71], [7.39, 0.98, 40.27], [5.35, 0.48, 39.77], [1.35, 2.46, 39.59], [0.42, 4.79, 39.43], [7.9, 2.71, 39.25], [5.85, 2.21, 38.75], [6.23, 11.61, 38.3], [2.22, 1.75, 37.76], [8.49, 1.39, 37.59], [7.5, 3.75, 37.44], [5.17, 3.39, 37.27], [4.02, 1.65, 36.72], [1.53, 2.93, 36.28], [8.1, 2.44, 35.78], [6.97, 0.36, 35.6], [6.04, 2.69, 35.44], [4.9, 0.61, 35.26], [8.6, 4.17, 34.76], [0.37, 1.39, 34.31], [7.83, 11.82, 33.77], [5.5, 11.46, 33.6], [4.51, 1.65, 33.45], [7.92, 5.35, 33.28], [6.77, 3.61, 32.73], [7.15, 0.83, 32.29], [5.12, 0.38, 31.75], [1.11, 2.32, 31.66], [0.18, 4.66, 31.47], [7.67, 2.57, 31.3], [5.59, 2.15, 30.83], [5.82, 11.6, 30.03], [1.95, 1.52, 29.86], [8.32, 1.2, 29.71], [7.43, 3.59, 29.48], [4.81, 3.31, 29.31], [0.96, 5.41, 28.69], [1.4, 2.37, 28.1], [7.78, 2.32, 27.91], [7.03, 0.39, 27.57], [5.76, 2.51, 27.75], [4.96, 0.46, 27.66], [8.51, 3.69, 26.68], [0.91, 7.39, 46.42], [5.47, 9.99, 45.55], [3.06, 9.64, 45.54], [2.0, 12.03, 45.42], [8.27, 11.77, 45.25], [7.34, 9.71, 44.85], [4.79, 11.11, 44.14], [2.61, 10.75, 43.89], [1.5, 8.53, 43.65], [0.56, 10.88, 43.42], [8.07, 8.88, 43.19], [3.13, 0.33, 42.82], [3.45, 9.68, 42.29], [2.37, 7.93, 41.75], [0.04, 7.56, 41.56], [7.64, 9.92, 41.43], [2.4, 1.44, 41.29], [1.28, 11.87, 40.71], [1.66, 9.09, 40.27], [8.22, 8.6, 39.77], [4.22, 10.58, 39.59], [3.29, 0.73, 39.43], [2.16, 10.82, 39.25], [0.12, 10.32, 38.75], [0.5, 7.55, 38.3], [5.09, 9.87, 37.76], [2.76, 9.5, 37.59], [1.77, 11.87, 37.44], [8.04, 11.51, 37.27], [6.89, 9.76, 36.72], [4.4, 11.05, 36.28], [2.36, 10.55, 35.78], [1.23, 8.48, 35.6], [0.3, 10.8, 35.44], [7.77, 8.72, 35.26], [2.86, 0.11, 34.76], [3.24, 9.5, 34.31], [2.1, 7.77, 33.77], [8.37, 7.4, 33.6], [7.38, 9.77, 33.45], [2.18, 1.29, 33.28], [1.03, 11.72, 32.73], [1.41, 8.95, 32.29], [7.96, 8.44, 31.77], [3.96, 10.43, 31.54], [3.03, 0.56, 31.47], [1.86, 10.63, 31.28], [8.42, 10.19, 30.74], [0.22, 7.37, 30.29], [4.74, 9.73, 29.72], [2.5, 9.23, 29.63], [1.54, 11.59, 29.36], [7.8, 11.39, 29.18], [3.78, 1.38, 28.96], [3.96, 10.74, 28.04], [1.91, 10.11, 27.87], [0.84, 8.29, 27.68], [0.0, 10.56, 27.51], [7.44, 8.55, 27.29], [4.18, 0.81, 26.01]], "relaxed_positions_A": [[8.6, 11.7, 8.06], [2.15, 4.4, 7.34], [2.15, 3.06, 9.6], [8.6, 1.53, 9.7], [0.0, 6.07, 11.85], [2.15, 4.55, 11.81], [2.15, 3.04, 13.97], [0.0, 1.52, 13.97], [0.0, 0.0, 16.12], [2.15, 4.56, 16.12], [2.15, 3.04, 18.27], [0.0, 1.52, 18.27], [0.03, 0.08, 20.46], [2.16, 4.52, 20.46], [2.21, 3.07, 22.73], [-0.01, 1.59, 22.66], [0.06, 11.75, 24.28], [2.39, 4.89, 24.61], [8.6, 5.62, 8.06], [2.15, 10.49, 7.34], [2.15, 9.14, 9.6], [8.6, 7.61, 9.7], [0.0, 12.16, 11.85], [2.15, 10.63, 11.81], [2.15, 9.13, 13.97], [0.0, 7.61, 13.97], [0.0, 6.09, 16.12], [2.15, 10.65, 16.12], [2.15, 9.13, 18.27], [0.0, 7.61, 18.27], [0.03, 6.07, 20.4], [2.12, 10.63, 20.46], [2.08, 9.04, 22.6], [8.54, 7.56, 22.57], [8.54, 5.48, 24.26], [2.22, 10.44, 24.84], [4.3, 11.7, 8.06], [6.45, 4.4, 7.34], [6.45, 3.06, 9.6], [4.3, 1.53, 9.7], [4.3, 6.07, 11.85], [6.45, 4.55, 11.81], [6.45, 3.04, 13.97], [4.3, 1.52, 13.97], [4.3, 0.0, 16.12], [6.45, 4.56, 16.12], [6.45, 3.04, 18.27], [4.3, 1.52, 18.27], [4.27, 12.14, 20.38], [6.48, 4.54, 20.43], [6.34, 3.08, 22.62], [4.29, 1.46, 22.51], [4.33, 11.98, 24.5], [6.26, 4.47, 24.82], [4.3, 5.62, 8.06], [6.45, 10.49, 7.34], [6.45, 9.14, 9.6], [4.3, 7.61, 9.7], [4.3, 12.16, 11.85], [6.45, 10.63, 11.81], [6.45, 9.13, 13.97], [4.3, 7.61, 13.97], [4.3, 6.09, 16.12], [6.45, 10.65, 16.12], [6.45, 9.13, 18.27], [4.3, 7.61, 18.27], [4.31, 6.03, 20.4], [6.49, 10.73, 20.38], [6.49, 9.22, 22.5], [4.34, 7.73, 22.44], [5.16, 6.79, 24.65], [6.55, 10.43, 24.83], [3.79, 3.32, 46.43], [8.34, 5.92, 45.55], [5.94, 5.57, 45.54], [4.87, 7.96, 45.42], [2.54, 7.69, 45.25], [1.61, 5.64, 44.85], [7.66, 7.04, 44.14], [5.48, 6.68, 43.89], [4.38, 4.45, 43.66], [3.43, 6.81, 43.42], [2.34, 4.81, 43.2], [6.01, 8.43, 42.82], [6.32, 5.61, 42.3], [5.25, 3.86, 41.75], [2.91, 3.48, 41.56], [1.91, 5.85, 41.43], [5.28, 9.54, 41.29], [4.15, 7.79, 40.72], [4.53, 5.02, 40.28], [2.49, 4.52, 39.78], [7.09, 6.51, 39.6], [6.17, 8.83, 39.43], [5.03, 6.75, 39.25], [2.99, 6.25, 38.75], [3.37, 3.48, 38.31], [7.96, 5.79, 37.77], [5.63, 5.43, 37.59], [4.64, 7.8, 37.45], [2.31, 7.44, 37.27], [1.16, 5.69, 36.73], [7.28, 6.98, 36.29], [5.24, 6.48, 35.79], [4.1, 4.41, 35.61], [3.18, 6.73, 35.44], [2.04, 4.65, 35.26], [5.74, 8.21, 34.76], [6.12, 5.43, 34.32], [4.97, 3.69, 33.78], [2.64, 3.33, 33.6], [1.65, 5.7, 33.46], [5.05, 9.39, 33.28], [3.91, 7.65, 32.74], [4.28, 4.87, 32.3], [2.23, 4.4, 31.8], [6.85, 6.4, 31.63], [5.91, 8.74, 31.44], [4.8, 6.61, 31.28], [2.77, 6.11, 30.75], [2.91, 3.37, 30.22], [7.71, 5.66, 29.79], [5.51, 5.26, 29.66], [4.54, 7.63, 29.47], [2.04, 7.17, 29.16], [6.53, 9.56, 28.66], [7.05, 6.82, 28.27], [4.9, 6.34, 27.84], [3.81, 4.5, 27.8], [3.1, 7.01, 27.46], [1.73, 4.15, 27.36], [5.74, 7.54, 26.34], [6.66, 11.44, 46.43], [2.61, 1.86, 45.55], [0.2, 1.52, 45.54], [7.74, 3.91, 45.42], [5.41, 3.64, 45.25], [4.48, 1.58, 44.85], [1.92, 2.98, 44.14], [8.35, 2.62, 43.89], [7.24, 0.4, 43.66], [6.3, 2.75, 43.42], [5.21, 0.75, 43.2], [0.27, 4.37, 42.82], [0.59, 1.55, 42.3], [8.12, 11.97, 41.75], [5.78, 11.6, 41.56], [4.78, 1.79, 41.43], [8.15, 5.49, 41.29], [7.02, 3.74, 40.72], [7.4, 0.96, 40.28], [5.36, 0.47, 39.78], [1.36, 2.45, 39.6], [0.43, 4.77, 39.43], [7.9, 2.69, 39.25], [5.86, 2.19, 38.75], [6.24, 11.59, 38.31], [2.22, 1.74, 37.77], [8.5, 1.38, 37.59], [7.51, 3.74, 37.45], [5.18, 3.38, 37.27], [4.03, 1.64, 36.73], [1.54, 2.92, 36.29], [8.1, 2.42, 35.79], [6.97, 0.35, 35.61], [6.04, 2.67, 35.44], [4.91, 0.59, 35.26], [8.61, 4.15, 34.76], [0.38, 1.38, 34.32], [7.84, 11.81, 33.78], [5.51, 11.45, 33.6], [4.52, 1.64, 33.46], [7.92, 5.34, 33.28], [6.78, 3.59, 32.74], [7.15, 0.82, 32.3], [5.13, 0.37, 31.75], [1.1, 2.3, 31.67], [0.18, 4.65, 31.48], [7.66, 2.55, 31.3], [5.58, 2.15, 30.84], [5.82, 11.59, 30.04], [1.95, 1.49, 29.86], [8.3, 1.18, 29.73], [7.45, 3.58, 29.49], [4.78, 3.3, 29.3], [0.96, 5.4, 28.68], [1.4, 2.33, 28.11], [7.77, 2.3, 27.92], [7.03, 0.36, 27.57], [5.76, 2.48, 27.77], [4.95, 0.45, 27.66], [8.5, 3.67, 26.7], [0.92, 7.38, 46.43], [5.48, 9.97, 45.55], [3.07, 9.63, 45.54], [2.0, 12.02, 45.42], [8.27, 11.75, 45.25], [7.35, 9.7, 44.85], [4.79, 11.09, 44.14], [2.61, 10.74, 43.89], [1.51, 8.51, 43.66], [0.56, 10.87, 43.42], [8.08, 8.87, 43.2], [3.14, 0.31, 42.82], [3.45, 9.67, 42.3], [2.38, 7.91, 41.75], [0.04, 7.54, 41.56], [7.64, 9.91, 41.43], [2.41, 1.43, 41.29], [1.28, 11.85, 40.72], [1.66, 9.08, 40.28], [8.23, 8.58, 39.78], [4.23, 10.56, 39.6], [3.3, 0.71, 39.43], [2.17, 10.8, 39.25], [0.12, 10.31, 38.75], [0.5, 7.53, 38.31], [5.09, 9.85, 37.77], [2.76, 9.49, 37.59], [1.77, 11.85, 37.45], [8.05, 11.49, 37.27], [6.9, 9.75, 36.73], [4.41, 11.03, 36.29], [2.37, 10.54, 35.79], [1.23, 8.46, 35.61], [0.31, 10.78, 35.44], [7.78, 8.7, 35.26], [2.87, 0.09, 34.76], [3.25, 9.49, 34.32], [2.1, 7.75, 33.78], [8.38, 7.39, 33.6], [7.39, 9.75, 33.46], [2.19, 1.28, 33.28], [1.04, 11.71, 32.74], [1.42, 8.93, 32.3], [7.96, 8.43, 31.77], [3.96, 10.42, 31.55], [3.03, 0.55, 31.49], [1.86, 10.62, 31.28], [8.42, 10.17, 30.75], [0.24, 7.36, 30.31], [4.74, 9.71, 29.73], [2.51, 9.21, 29.64], [1.53, 11.57, 29.37], [7.79, 11.37, 29.18], [3.77, 1.35, 28.97], [3.96, 10.73, 28.05], [1.91, 10.08, 27.87], [0.84, 8.27, 27.71], [0.01, 10.52, 27.51], [7.45, 8.55, 27.29], [4.13, 0.84, 26.04]], "largest_force_eV_per_A": 0.051}, "notes_on_the_results": {"known_limit": "An outer plane is only partly filled on HfZrO₄(101) (which keeps O of a plane of O₂). Such a face's bare levels may be far from a real surface's, and so may the line-up where the crystals hardly bond. The comparison with measurements didn't count these among its partly filled polar planes. Under HfZrO₄(101), the ordered cell's planes have unlike shares of its two mixed elements, where a random alloy's are alike. So the bare levels and the values there belong to that ordering and ending, and needn't be the alloy's. The crystals have begun to react or mix, which the values include, where atoms have lost at least half of their shortest bonds to their own crystal and are bonded to the other: 1 O of HfZrO₄ (from Hf to Zn). Our DFT code often warns that a k-mesh, which is shifted off Γ, lacks the crystal's symmetry. For 107 bulk crystals with that warning, the HSE06 gaps were within 0.1 eV of VASP's. Its effect on the slabs is untested.", "warnings": ["The joined cell has rearranged, moving an atom of O in HfZrO₄ by 1.9 Å, and another search could end elsewhere."]}, "run_times": ["structure search with the learned potential PET-MAD and D3 (252 atoms): 602 s on 16 vCPUs (AMD EPYC).", "r²SCAN+rVV10 potentials and edges of a bulk crystal in our DFT code, 2 runs (2 to 12 atoms): 4 to 6 s each on 16 vCPUs (AMD EPYC).", "HSE06 band edges of a bulk crystal in our DFT code, 2 runs (2 to 12 atoms): 9 to 26 s each on 16 vCPUs (AMD EPYC, Intel Xeon).", "r²SCAN+rVV10 relaxation of a slab in our DFT code, 5 runs (72 to 252 atoms): 47 to 1,941 s each on 16 vCPUs (AMD EPYC, Intel Xeon).", "r²SCAN+rVV10 single point of a slab in our DFT code, 2 runs (252 atoms): 297 to 591 s each on 60 vCPUs (AMD EPYC).", "r²SCAN+rVV10 single point of a slab in our DFT code, 3 runs (72 to 180 atoms): 109 to 274 s each on 16 vCPUs (AMD EPYC)."]}